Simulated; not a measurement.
{"property": "ideal tensile strength", "host": "Y2O3", "host_structure": "bixbyite-type", "load": "tension along [1 0 0]", "series": ["Ideal strengths of bixbyite-type Y2O3", "The ideal strength of bixbyite-type crystals in tension along [1 0 0]"], "definition": "The crystal is stretched along [1 0 0], which is z, with its atoms and the other five stresses relaxed. The x axis is along [0 1 0]. The ideal strength is the first peak of the true stress against the engineering strain, along a path that keeps the cell's periodicity and the symmetry that the load leaves. It is an upper bound for a crystal with no defects, and real ones usually fail far below it.", "method": "r²SCAN, PBEsol and RPBE each relaxed the crystal and followed its own path, in VASP 6.6.1 (a patched build), in a cell of 40 atoms with 32 k-points and Gaussian smearing of 0.07 eV. All values are from plane waves to 600 eV and the PAW datasets Y_sv and O_GW_new. Stresses were corrected for the basis's Pulay stress. An optimiser of ours relaxed whatever the load's symmetry leaves free, until what was left should change the stress by about 1% or 0.02 GPa, though a point, even the peak, can be some 6% high where the crystal is about to give way. The highest point was then nudged, within that symmetry, and relaxed again more tightly. A fall of under 2% or 0.03 GPa isn't counted as a peak. The peak is the highest calculated point, so its strain can be off by half a step, and its stress can be about 2% low. HSE06 is a single point at r²SCAN's peak, on 4 k-points. Its stress is the slope of its energy along that path, with r²SCAN's change to the finer mesh added, so it only estimates its own peak. The runs had no spin. r²SCAN's path was tested near its highest stress, and further back if it was unstable there. The test took the phonons by finite displacements (Phonopy), at Γ alone, and long waves in every direction from the elastic constants under that stress. It misses instabilities at other wavevectors, and any that has healed by that strain. Wavevectors are in the conventional cell's reciprocal vectors. A long wave's stiffness isn't given where a phonon at Γ is imaginary. Gaps are those on the k-mesh. There is no spin–orbit coupling, zero-point motion or temperature.", "known_errors": "On the cases calculated so far, the main method missed its check against published measurements, most of them taken from abstracts or at second hand: the limit in tension should be at least the strength of the best whiskers, nanowires and sheets, and was 2.4 times that at the median of 31 axes. But it was over 10% below in 5, mostly fcc metals along [1 1 0], whose measurements are themselves doubtful. Over all, the order was right in 84% of the pairs whose measurements differ by over 30%. In a sample of cases, a finer k-mesh with less smearing moved most peaks by under 1%, but several metals' by up to 7%. Where a curve pauses, the mesh can also decide whether that pause counts as the first peak, and so change the value severalfold. Single points in a second code, our DFT code, on the same structures gave most peak stresses within 2%, and all over 1 GPa within 6%. Where PBEsol's peak was estimated in the same way as HSE06's, as a test, it missed that functional's own by 1% at the median, but by over 10% in a few cases.", "doubts": ["Some of these results are doubtful; see the notes after them."], "peak_stress_GPa": {"r2SCAN": 38.4, "PBEsol": 38.8, "RPBE": 33.6, "HSE06": 39.6}, "agreement": "The methods span 6 GPa, or 16% of their mean size.", "strain_at_the_peak_percent": {"r2SCAN": 21.2, "PBEsol": 22.2, "RPBE": 21.2}, "how_the_path_ends": {"r2SCAN and PBEsol": "The stress passes through a smooth peak.", "RPBE": "The stress falls steeply or the crystal gives way between the peak and a strain of 21.9%."}, "earlier_instability": "In r²SCAN the path becomes unstable at about 18.5% strain and 34.4 GPa, which is 90% of its highest stress, by a soft phonon at Γ. Beyond that the crystal would leave this path. It may fail there, or turn into a less symmetric form that carries more, which wasn't followed.", "peak_stress_over_modulus_under_this_load_r2SCAN": 0.26, "unstrained_crystal": {"space_group": "Ia-3 (206)", "conventional_cell_to_which_the_indices_refer": {"r2SCAN": {"a_ang": 10.613}, "PBEsol": {"a_ang": 10.544}, "RPBE": {"a_ang": 10.743}}, "modulus_under_this_load_from_the_elastic_constants_r2SCAN_GPa": 148, "the_same_from_a_parabola_through_the_path's_first_three_points_r2SCAN_GPa": 148, "structure_r2SCAN": {"cell_ang": [[5.306, 5.306, -5.306], [-5.306, 5.306, 5.306], [5.306, -5.306, 5.306]], "atoms_ang": ["Y 2.653 2.653 2.653", "Y 2.653 2.653 -2.653", "Y 2.653 -2.653 2.653", "Y -2.653 2.653 2.653", "Y 0.000 2.653 4.961", "Y 0.000 7.960 0.345", "Y 4.961 0.000 2.653", "Y 0.345 0.000 7.960", "Y 2.653 4.961 0.000", "Y 7.960 0.345 0.000", "Y 5.306 2.653 0.345", "Y 5.306 -2.653 4.961", "Y 0.345 5.306 2.653", "Y 4.961 5.306 -2.653", "Y 2.653 0.345 5.306", "Y -2.653 4.961 5.306", "O 1.610 4.032 4.147", "O 3.696 4.032 6.466", "O 1.610 6.581 1.159", "O 3.696 6.581 -1.159", "O 4.147 1.610 4.032", "O 6.466 3.696 4.032", "O 1.159 1.610 6.581", "O -1.159 3.696 6.581", "O 4.032 4.147 1.610", "O 4.032 6.466 3.696", "O 6.581 1.159 1.610", "O 6.581 -1.159 3.696", "O 3.696 1.274 1.159", "O 1.610 1.274 -1.159", "O 3.696 -1.274 4.147", "O 1.610 -1.274 6.466", "O 1.159 3.696 1.274", "O -1.159 1.610 1.274", "O 4.147 3.696 -1.274", "O 6.466 1.610 -1.274", "O 1.274 1.159 3.696", "O 1.274 -1.159 1.610", "O -1.274 4.147 3.696", "O -1.274 6.466 1.610"]}}, "path_r2SCAN": {"columns": ["strain_percent", "stress_GPa", "energy_meV_per_atom", "volume_change_percent", "strain_along_x_percent", "strain_along_y_percent", "the_Y–O_bond_that_stretches_most_ang", "gap_eV"], "rows": ["0.0 | 0.01 | 0.0 | 0.0 | 0.0 | 0.0 | 2.285 | 4.66", "1.0 | 1.52 | 0.7 | 0.3 | -0.3 | -0.3 | 2.29 | 4.64", "2.5 | 3.91 | 4.4 | 0.8 | -0.8 | -0.8 | 2.297 | 4.6", "5.0 | 8.23 | 18.1 | 1.8 | -1.6 | -1.5 | 2.31 | 4.49", "7.5 | 12.8 | 41.6 | 2.7 | -2.3 | -2.2 | 2.325 | 4.32", "10.0 | 17.7 | 75.3 | 3.7 | -3.0 | -2.8 | 2.341 | 4.12", "12.5 | 22.7 | 119.4 | 4.9 | -3.6 | -3.3 | 2.361 | 3.88", "15.0 | 27.7 | 173.8 | 6.1 | -4.2 | -3.7 | 2.386 | 3.6", "17.5 | 32.6 | 238.3 | 7.5 | -4.8 | -3.9 | 2.413 | 3.31", "20.0 | 37.1 | 312.3 | 9.0 | -5.5 | -3.9 | 2.446 | 3.0", "20.6 | 37.7 | 331.8 | 9.2 | -6.8 | -2.9 | 2.515 | 2.95", "21.2 | 38.4 | 352.0 | 9.5 | -7.6 | -2.3 | 2.548 | 2.89", "22.5 | 37.8 | 392.0 | 9.5 | -10.5 | -0.2 | 2.722 | 2.83", "23.1 | 37.2 | 411.6 | 9.5 | -11.6 | 0.6 | 2.796 | 2.78", "23.8 | 36.2 | 430.3 | 9.5 | -12.7 | 1.4 | 2.873 | 2.72", "24.4 | 35.2 | 449.4 | 10.4 | -12.4 | 1.4 | 2.907 | 2.66", "25.0 | 34.9 | 466.8 | 10.0 | -13.9 | 2.3 | 2.964 | 2.6"]}, "tests_of_stability_r2SCAN": {"columns": ["strain_percent", "lowest_phonon", "stiffness_of_the_softest_long_wave_GPa"], "rows": ["12.5 | 2.80 THz at Γ | 24.6", "17.5 | 1.61 THz at Γ | 14.8", "20.0 | 1.96i THz at Γ | –"]}, "path_PBEsol_strain_percent_and_stress_GPa": "0.0 0.0; 1.0 1.47; 2.5 3.81; 5.0 8.02; 7.5 12.5; 10.0 17.3; 12.5 22.2; 15.0 27.1; 17.5 31.8; 20.0 36.3; 21.9 38.7; 22.2 38.8; 22.5 38.4; 22.8 37.8; 23.1 37.5; 23.8 36.5", "path_RPBE_strain_percent_and_stress_GPa": "0.0 0.0; 1.0 1.42; 2.5 3.66; 5.0 7.67; 7.5 11.9; 10.0 16.3; 12.5 20.7; 15.0 25.1; 17.5 29.2; 20.0 32.9; 20.6 33.3; 21.2 33.6; 21.9 31.1", "at_the_highest_stress_r2SCAN": {"space_group": "Ibca (73)", "stresses_xx_yy_zz_yz_xz_xy_GPa_tension_positive": [0.0, -0.01, 38.4, 0.0, 0.0, 0.0], "bonds_in_the_cell_with_their_lengths_unstrained_and_here_ang": ["8 Y–O: 2.28 to 2.55", "8 Y–O: 2.25 to 2.46", "8 Y–O: 2.27 to 2.46", "8 Y–O: 2.34 to 2.51", "8 Y–O: 2.27 to 2.40", "8 Y–O: 2.25 to 2.35", "8 Y–O: 2.28 to 2.38", "2 more sets", "8 Y–O: 2.25 to 2.25", "8 Y–O: 2.34 to 2.32", "8 Y–O: 2.28 to 2.26"], "structure": {"cell_ang": [[4.905, 5.183, -6.434], [-4.905, 5.183, 6.434], [4.905, -5.183, 6.434]], "atoms_ang": ["Y 2.453 2.592 3.217", "Y 2.453 2.592 -3.217", "Y 2.453 -2.592 3.217", "Y -2.453 2.592 3.217", "Y 0.000 2.592 5.924", "Y 0.000 7.775 0.510", "Y 4.582 0.000 3.217", "Y 0.323 0.000 9.651", "Y 2.453 4.896 0.000", "Y 7.358 0.287 0.000", "Y 4.905 2.592 0.510", "Y 4.905 -2.592 5.924", "Y 0.323 5.183 3.217", "Y 4.582 5.183 -3.217", "Y 2.453 0.287 6.434", "Y -2.453 4.896 6.434", "O 1.658 3.883 4.898", "O 3.247 3.883 7.970", "O 1.658 6.484 1.536", "O 3.247 6.484 -1.536", "O 3.916 1.481 4.983", "O 5.894 3.702 4.983", "O 0.989 1.481 7.885", "O -0.989 3.702 7.885", "O 3.776 4.069 1.900", "O 3.776 6.297 4.534", "O 6.035 1.114 1.900", "O 6.035 -1.114 4.534", "O 3.247 1.301 1.536", "O 1.658 1.301 -1.536", "O 3.247 -1.301 4.898", "O 1.658 -1.301 7.970", "O 0.989 3.702 1.451", "O -0.989 1.481 1.451", "O 3.916 3.702 -1.451", "O 5.894 1.481 -1.451", "O 1.130 1.114 4.534", "O 1.130 -1.114 1.900", "O -1.130 4.069 4.534", "O -1.130 6.297 1.900"]}}, "gaps_there_on_HSE06's_mesh_eV": {"HSE06": 3.8, "r2SCAN": 2.89}, "notes_on_the_results": {"doubts": ["In PBEsol the structure changes abruptly, or the stress dips, just past 21.9% strain and 38.7 GPa, so its highest stress may be another form's."]}, "run_times": ["r²SCAN relaxation of the crystal, in VASP (40 atoms): 1,573 s on 32 vCPUs (AMD EPYC).", "r²SCAN relaxations along the path, in VASP, 9 runs (40 atoms): 1,340 to 4,250 s each on 32 vCPUs (AMD EPYC, Intel Xeon).", "HSE06 single point at the peak, in VASP (40 atoms): 3,238 s on 32 vCPUs (AMD EPYC).", "r²SCAN single point at the peak, in VASP (40 atoms): 168 s on 32 vCPUs (AMD EPYC).", "r²SCAN phonons and stiffness of the unstrained crystal, in VASP (40 atoms): 10,218 s on 32 vCPUs (AMD EPYC).", "r²SCAN phonons and stiffness of the strained crystal, in VASP, 3 runs (40 atoms): 11,021 to 13,526 s each on 32 vCPUs (AMD EPYC).", "PBEsol relaxation of the crystal, in VASP (40 atoms): 636 s on 32 vCPUs (AMD EPYC).", "PBEsol relaxations along the path, in VASP, 8 runs (40 atoms): 1,071 to 6,977 s each on 32 vCPUs (AMD EPYC, Intel Xeon).", "RPBE relaxation of the crystal, in VASP (40 atoms): 448 s on 32 vCPUs (Intel Xeon).", "RPBE relaxations along the path, in VASP, 6 runs (40 atoms): 1,015 to 4,682 s each on 32 vCPUs (AMD EPYC, Intel Xeon)."]}